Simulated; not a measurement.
{"formula": "AlCrS3", "space_group": "Pnma", "property": "magnetic ground state among collinear orders", "method": {"name": "r²SCAN", "program": "dft", "known_error": "On insulators without a U in our tests, it told rightly whether a magnet has a net moment or is an antiferromagnet in 124 of 135, missed measured ordered moments by 0.4 μB on average, and gave an order to 9 of 22 that really have none. Its competing phases and elements may have used one too. Put on one zero, their energies agreed within 0.13 meV per atom in nine of ten, but about one magnetic run in fifty ended in another state."}, "notes": ["The moments are spins alone, and a site's is that within a sphere whose radius is about 0.4 of its atom's shortest bond.", "A label such as S1 counts that element's sites, in the structure's order."], "caution": "Some of these results are doubtful; see the notes after them.", "values": {"magnetic_order": "antiferromagnetic", "kind_of_order_is_decided_in_this_method": true, "net_moment_μB_per_formula_unit": 0.0, "site_moments_μB": {"Cr": [2.78, -2.78], "S1": [0.05, -0.05], "S3": [0.06, -0.06]}, "list_of_orders": [{"order": "the ground state's order (spins opposed in none of the Cr–Cr pairs at 3.58 Å, none at 3.67 Å and all at 5.89 Å)", "energy_meV_per_magnetic_atom": -0.8}, {"order": "spins opposed in none of the Cr–Cr pairs at 3.58 Å, none at 3.67 Å and half at 5.89 Å", "energy_meV_per_magnetic_atom": -0.5}, {"order": "parallel spins", "energy_meV_per_magnetic_atom": 0}, {"order": "spins opposed in none of the Cr–Cr pairs at 3.58 Å, half at 3.67 Å and half at 5.89 Å", "energy_meV_per_magnetic_atom": 5.4}, {"order": "spins opposed in all of the Cr–Cr pairs at 3.58 Å, half at 3.67 Å and all at 5.89 Å", "energy_meV_per_magnetic_atom": 36}]}, "structure": {"cell": {"a": 9.751, "b": 3.58, "c": 11.819}, "sites": [["Al", "4c", 0.2322, 0.25, 0.2046], ["Cr", "4c", 0.4045, 0.25, 0.8898], ["S", "4c", 0.2618, 0.25, 0.3917], ["S", "4c", 0.4045, 0.25, 0.6812], ["S", "4c", 0.4245, 0.25, 0.0962]], "relaxed_in": "r²SCAN", "starting_structure": "a guess, made by putting other elements into another crystal's structure, and relaxing or resizing it with learned potentials"}, "ground_state": {"method": "r²SCAN", "program": "dft", "energy_above_hull_meV_per_atom": 0}, "notes_on_the_results": {"notes": ["By their coarse meshes of k-points, the list's energies can be several meV off.", "Spins are parallel out to 3.67 Å, and opposed in all of the Cr–Cr pairs at 5.89 Å and in none at 6.25 Å. The spins form (001) layers 2.6 to 3.3 Å apart, two up and two down.", "This is the lowest state found from 13 collinear starts. The list's distances and energies, per Cr, are from rougher runs with fewer k-points, on the structure relaxed from parallel spins. With the full k-points, and relaxed only where that promised a gain, this state lies 0.8 meV per Cr below parallel spins. Relaxing this order promised next to no gain, so its structure is the one to which the parallel start relaxed. The list leaves out further states, from +10.5 up.", "Without a U, the gap in r²SCAN of a compound with moments on an open d shell can be several times too narrow."]}}